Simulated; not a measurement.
{"formula": "Ce2Sc2Si2O", "space_group": "I4/mmm", "property": "Bader charges", "method": {"name": "r²SCAN, with Bader's analysis of the density", "program": "our DFT code", "known_error": "In our tests on over 100 crystals, our DFT code's and VASP's mean charges of an element differed by 0.01 e in the median, and by about 0.3 e at most, in perchlorates, where our DFT code's match a calculation with all the electrons."}, "notes": ["A Bader charge is not an oxidation state: in a salt it's usually smaller, and in an alloy it also counts how the atoms share the space.", "Our own script averages the atoms' charges, and gives any maximum of the density on a bond between two like atoms of a non-metal or metalloid to those atoms.", "Electrons between the atoms, as in an electride, count as an atom's unless the density has a maximum there.", "The remaining notes are on the crystal's structure and ground state.", "r²SCAN leaves the 4f electron of trivalent Ce at the Fermi level, which can make an insulator a metal. A partly filled 4f shell has several states in r²SCAN, and a calculation can end in one that is up to 0.1 eV per atom above the lowest.", "r²SCAN can give a metal moments that are too large, or that the real one lacks, and can choose the wrong order."], "values": {"mean_charges_e": {"Ce": 1.27, "Sc": 1.57, "Si": -2.1, "O": -1.48}, "mean_basin_volumes_Å3": {"Ce": 24.3, "Sc": 10.9, "Si": 32.0, "O": 12.2}}, "structure": {"cell": {"a": 4.285, "c": 15.975}, "sites": [["Ce", "4e", 0, 0, 0.1753], ["Sc", "4c", 0, 0.5, 0], ["Si", "4e", 0, 0, 0.3778], ["O", "2a", 0, 0, 0]], "relaxed_in": "r²SCAN", "starting_structure": "a guess, made by putting other elements into another crystal's structure, and relaxing or resizing it with learned potentials"}, "ground_state": {"method": "r²SCAN", "program": "our DFT code", "energy_above_hull_meV_per_atom": 0, "magnetic_order": "ferromagnetic"}, "run_times": {"this_property": ["Our DFT code, r²SCAN single point with Bader charges (7 atoms, 576 k-points, spin-polarised): 34 s on 4 vCPUs (AMD EPYC)."]}}